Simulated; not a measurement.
{"formula": "CaNi4Cu", "space_group": "P-6m2", "property": "plasma frequency and Fermi velocity", "method": {"name": "r²SCAN", "program": "The DFT code and BoltzTraP2 26.3.1", "known_error": "In our tests on 28 metals, its plasma frequencies missed the measured ones by 13% in the median and were mostly too high, most of all in the magnets Fe and FeSn, at 1.7 and 2.6 times the measured."}, "notes": ["BoltzTraP2 interpolated the bands from 216 irreducible k-points. The sums over the Fermi surface are at 300 K, without spin–orbit coupling. The plasma frequency is Drude's, unscreened. All electrons are taken to have one mean free path λ, which isn't calculated. Correlations that make electrons heavier are left out.", "These are the figures of the magnetic order that is given, and can change much with that order.", "The remaining notes are on the crystal's structure and ground state.", "r²SCAN can give a metal moments that are too large, or that the real one lacks, and can choose the wrong order."], "values": {"plasma_frequency_eV": 4.01, "rms_fermi_velocity_1e5_m_per_s": 3.54, "resistivity_times_mean_free_path_1e-16_ohm_m2": 13.2, "lowest_plasma_frequency_eV": 3.95, "highest_plasma_frequency_eV": 4.13, "resistivity_times_mean_free_path_along_best_axis_1e-16_ohm_m2": 12.8, "resistivity_times_mean_free_path_along_worst_axis_1e-16_ohm_m2": 14.1, "spin_polarisation_of_current_percent": 31}, "structure": {"cell": {"a": 4.901, "c": 3.914}, "sites": [["Ca", "1a", 0, 0, 0], ["Ni", "1c", "1/3", "2/3", 0], ["Ni", "3k", 0.4992, 0.5008, 0.5], ["Cu", "1e", "2/3", "1/3", 0]], "relaxed_in": "r²SCAN", "starting_structure": "a guess, made by putting other elements into another crystal's structure, and relaxing or resizing it with learned potentials"}, "ground_state": {"method": "r²SCAN", "program": "dft", "energy_above_hull_meV_per_atom": 0, "magnetic_order": "ferromagnetic"}, "notes_on_the_results": {"notes": ["The plasma frequency is 3.95 eV in the ab plane and 4.13 along c, with a root mean square of 4.01.", "The resistivity times λ is 12.8 × 10⁻¹⁶ Ω m² in the ab plane and 14.1 along c, with a harmonic mean of 13.2.", "The mean plasma frequency is 3.24 eV for the majority spin and 2.35 eV for the minority spin, which add in squares. In these sums the two spins have 0.13 and 0.53 states per eV and atom, with root-mean-square velocities of 6.42 and 2.33 × 10⁵ m/s. With one relaxation time, the current's spin polarisation is 31%, in favour of the majority spin."]}, "run_times": {"this_property": ["r²SCAN single point with band energies (6 atoms, 1,300 k-points, bands at 98 k-points, spin-polarised): 38 s on 4 vCPUs (AMD EPYC).", "r²SCAN single point with band energies, 2 runs (6 atoms, 1,300 k-points, spin-polarised): 22 s (bands at 216 k-points) and 25 s (bands at 320 k-points) on 16 vCPUs (AMD EPYC).", "BoltzTraP2, band interpolation and Boltzmann transport, 2 runs (6 atoms, 11 bands): 14 s (98 irreducible k-points) and 14 s (216 irreducible k-points) on 4 vCPUs (AMD EPYC).", "Together these used 17 vCPU-minutes."]}}